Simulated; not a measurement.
{"material": "P3₁21 Se(10-10) on F-43m LiZnN(110)", "family": "junctions of semiconductors and insulators", "design": {"substrate": "LiZnN", "film": "Se", "fit": 1}, "method": "One abrupt interface between two stoichiometric slabs in vacuum, at 0 K, with the film strained to the substrate. Indices are on the axes of each space group's standard setting. Each crystal was relaxed beforehand in r²SCAN+rVV10 in VASP. The learned potential PET-MAD ranked its faces and endings, and with D3 chose the arrangement, and but for magnetic metals and some other magnets set the film's thinning and inner displacements and each slab's far face, which DFT holds as they are. r²SCAN+rVV10 in our DFT code (PAW, 480 eV, dipole correction) relaxed up to 6 Å on each side of the interface, and the same atoms of each slab alone, for up to three pairs of endings. The values are those of the pair with the highest work of separation less the cost of its two cuts, which is the potential's less what the bare slabs gain in DFT. Band edges are those of the unstrained bulk crystals in HSE06, plus any spin–orbit shift from r²SCAN in VASP, lined up by the atoms' potentials in each slab's middle, and followed to the interface along any field there.", "check_against_measurements": {"summary": "The valence offsets were compared with published measurements on 103 pairs, whatever face was measured, and the conduction offsets on 40, many of them derived from measured gaps. They were 0.91 and 0.93 eV off (root mean square). Half of the valence offsets were within 0.38 eV, but 19 missed by over 1 eV, and the worst by 3.9 eV. Sorted afterwards, those with a face that is said to be made neutral by a partly filled plane, or with a warning of a field, did no better than predicting no change, and those with a gap of over 6 eV were about 1.2 eV off. The work and the dipole are unchecked. About a fifth of the library was added after this comparison: most of its magnets, ordered alloys and semimetals, every crystal of over 24 atoms, and those with Pr, Nd or a noble gas.", "properties": {"valence offset": {"bar": "missed, with a mean error in a change of 0.92 eV, against a bar of 0.35 and 1.76 for predicting no change", "least_change_taken_as_resolved": "0.95 eV"}, "conduction offset": {"bar": "missed, with a mean error in a change of 0.70 eV, against a bar of 0.35 and 1.42 for predicting no change", "least_change_taken_as_resolved": "0.95 eV"}}}, "known_limit": "Our DFT code often warns that a k-mesh, which is shifted off Γ, lacks the crystal's symmetry. For 107 bulk crystals with that warning, the HSE06 gaps were within 0.1 eV of VASP's. Its effect on the slabs is untested.", "warnings": ["Nothing tests how far the two crystals would react in time, or whether this interface could be grown. Other faces, endings or oxygen contents can give very different values."], "caution": "Some of these results are doubtful; see the notes after them.", "substrate": {"formula": "LiZnN", "space_group": "F-43m", "lattice_lengths_A": [4.86, 4.86, 4.86], "face": "(110)", "cells_in_the_ending": 1, "outer_planes_before_relaxing": "LiZnN, LiZnN at 1.7 Å", "on_the_relaxed_bare_face": "each element's outermost atom lies at a depth of 0.0 Å for Li, 0.4 Å for N and 0.6 Å for Zn", "hse06_gap_eV": 1.9, "r2scan_rvv10_gap_without_spin_orbit_coupling_eV": 1.03, "spin_orbit_coupling_included": true, "bare_ionisation_energy_eV": 4.47, "bare_electron_affinity_eV": 2.57}, "film": {"formula": "Se", "space_group": "P3_121", "lattice_lengths_A": [4.312, 4.312, 5.031], "face": "(10-10)", "cells_in_the_ending": 1, "outer_planes_before_relaxing": "Se, Se at 0.9 Å, Se at 1.7 Å", "note": "The lattice lengths are the unstrained crystal's, and the bare levels the strained film's.", "hse06_gap_eV": 1.57, "r2scan_rvv10_gap_without_spin_orbit_coupling_eV": 1.09, "spin_orbit_coupling_included": true, "bare_ionisation_energy_eV": 5.34, "bare_electron_affinity_eV": 3.77}, "fit": "4 cells of Se(10-10) on 5 of LiZnN(110), with [0001] along [001], in 83.5 Å² and 267 atoms; the film is strained by −0.4% and −3.4% in the plane and +3.3% along its normal", "values": {"valence_offset_eV": -0.67, "conduction_offset_eV": -1.0, "work_of_separation_J_per_m2": 0.77, "shortest_distance_across_A": 1.84, "interface_dipole_eV": 0.2, "alignment": "staggered (type II), with the lower conduction edge in Se and the higher valence edge in LiZnN"}, "standard_errors": {}, "definitions": {"valence_offset_eV": "The film's valence edge less the substrate's.", "conduction_offset_eV": "The film's conduction edge less the substrate's.", "work_of_separation_J_per_m2": "The energy to part the interface into two relaxed slabs, with the film still strained.", "shortest_distance_across_A": "The shortest distance between an atom of the substrate and one of the film.", "interface_dipole_eV": "How far joining raises the film's levels against the substrate's, from where a common vacuum level puts them."}, "search": ["the learned potential PET-MAD, with D3's dispersion, relaxed 32 placings, and has a work of separation of 0.96 J/m² for this one", "LiZnN ends, before relaxing and in one cell of its face, in LiZnN, LiZnN at 1.7 Å", "Se ends, before relaxing and in one cell of its face, in Se, Se at 0.9 Å, Se at 1.7 Å", "Se is chiral, and the search may have laid it in either hand"], "other_endings": [], "bonding": "shortest distance across 1.84 Å (Se–N, the film's atom first); contacts within 1.17 times their covalent radii and 0.7 Å of both atoms' shortest: Se–N 1.2 per nm² at 1.84 Å, Se–Li 13.2 per nm² at 2.51–2.90 Å, Se–Zn 3.6 per nm² at 2.62–2.83 Å", "structure": {"cell_A": [[0.0, 4.86, 0.0], [-17.182, 0.0, 0.0], [0.0, 0.0, 57.6]], "symbols": "Li Zn N Li Zn N Li Zn N Li Zn N Li Zn N Li Zn N Li Zn N Li Zn N Li Zn N Li Zn N Li Zn N Li Zn N Li Zn N Li Zn N Li Zn N Li Zn N Li Zn N Li Zn N Li Zn N Li Zn N Li Zn N Li Zn N Li Zn N Li Zn N Li Zn N Li Zn N Li Zn N Li Zn N Li Zn N Li Zn N Li Zn N Li Zn N Li Zn N Li Zn N Li Zn N Li Zn N Li Zn N Li Zn N Li Zn N Li Zn N Li Zn N Li Zn N Li Zn N Li Zn N Li Zn N Li Zn N Li Zn N Li Zn N Li Zn N Li Zn N Li Zn N Li Zn N Li Zn N Li Zn N Li Zn N Li Zn N Li Zn N Li Zn N Li Zn N Li Zn N Li Zn N Li Zn N Li Zn N Li Zn N Li Zn N Se Se Se Se Se Se Se Se Se Se Se Se Se Se Se Se Se Se Se Se Se Se Se Se Se Se Se Se Se Se Se Se Se Se Se Se Se Se Se Se Se Se Se Se Se Se Se Se Se Se Se Se Se Se Se Se Se Se Se Se Se Se Se Se Se Se Se Se Se Se Se Se", "substrate_atoms": 195, "positions_from_the_learned_potential_A": [[-10.31, 0.0, 6.6], [-13.75, 2.65, 7.12], [-12.02, 3.62, 6.96], [-12.03, 2.38, 8.69], [-12.03, 4.84, 8.56], [-13.75, 1.21, 8.58], [-13.75, 0.0, 10.31], [-10.31, 2.45, 10.35], [-12.03, 3.65, 10.34], [-12.03, 2.43, 12.04], [-12.03, 0.0, 12.04], [-10.31, 1.21, 12.04], [-13.75, 0.0, 13.76], [-13.75, 2.43, 13.76], [-12.03, 3.64, 13.76], [-12.03, 2.43, 15.48], [-12.03, 0.0, 15.48], [-13.75, 1.21, 15.48], [-10.31, 0.0, 17.19], [-13.75, 2.43, 17.19], [-12.03, 3.64, 17.19], [-12.03, 2.43, 18.91], [-12.03, 0.0, 18.91], [-13.75, 1.21, 18.91], [-13.75, 0.0, 20.63], [-10.31, 2.43, 20.63], [-12.03, 3.64, 20.63], [-12.03, 2.43, 22.35], [-12.03, 4.86, 22.35], [-10.31, 1.21, 22.35], [-13.7, 0.02, 24.13], [-13.75, 2.46, 24.03], [-12.02, 3.65, 24.01], [-11.97, 2.53, 25.64], [-12.04, 0.14, 26.08], [-13.76, 1.25, 25.74], [-12.85, 4.37, 29.01], [-13.66, 2.58, 27.21], [-11.99, 3.58, 27.45], [-6.88, 0.0, 6.6], [-10.31, 2.65, 7.12], [-8.59, 3.62, 6.96], [-8.59, 2.38, 8.69], [-8.59, 4.84, 8.56], [-10.31, 1.21, 8.58], [-10.31, 0.0, 10.31], [-6.87, 2.45, 10.35], [-8.59, 3.65, 10.34], [-8.59, 2.43, 12.04], [-8.59, 0.0, 12.04], [-6.87, 1.21, 12.04], [-10.31, 0.0, 13.76], [-10.31, 2.43, 13.76], [-8.59, 3.64, 13.76], [-8.59, 2.43, 15.48], [-8.59, 0.0, 15.48], [-10.31, 1.21, 15.48], [-6.87, 0.0, 17.19], [-10.31, 2.43, 17.19], [-8.59, 3.64, 17.19], [-8.59, 2.43, 18.91], [-8.59, 0.0, 18.91], [-10.31, 1.21, 18.91], [-10.31, 0.0, 20.63], [-6.87, 2.43, 20.63], [-8.59, 3.64, 20.63], [-8.59, 2.43, 22.35], [-8.59, 4.86, 22.35], [-6.87, 1.21, 22.35], [-10.37, 0.02, 24.14], [-10.3, 2.47, 24.02], [-8.59, 3.66, 24.03], [-8.56, 2.44, 25.7], [-8.63, 0.03, 25.87], [-10.31, 1.26, 25.77], [-9.85, 4.72, 28.3], [-10.27, 2.6, 27.3], [-8.55, 3.6, 27.4], [-3.44, 0.0, 6.6], [-6.87, 2.65, 7.12], [-5.15, 3.62, 6.96], [-5.15, 2.38, 8.69], [-5.16, 4.84, 8.56], [-6.87, 1.21, 8.58], [-6.87, 0.0, 10.31], [-3.44, 2.45, 10.35], [-5.15, 3.65, 10.34], [-5.15, 2.43, 12.04], [-5.15, 0.0, 12.04], [-3.44, 1.21, 12.04], [-6.87, 0.0, 13.76], [-6.87, 2.43, 13.76], [-5.15, 3.64, 13.76], [-5.15, 2.43, 15.48], [-5.15, 0.0, 15.48], [-6.87, 1.21, 15.48], [-3.44, 0.0, 17.19], [-6.87, 2.43, 17.19], [-5.15, 3.64, 17.19], [-5.15, 2.43, 18.91], [-5.15, 0.0, 18.91], [-6.87, 1.21, 18.91], [-6.87, 0.0, 20.63], [-3.44, 2.43, 20.63], [-5.15, 3.64, 20.63], [-5.15, 2.43, 22.35], [-5.15, 4.86, 22.35], [-3.44, 1.21, 22.35], [-6.9, 0.01, 24.09], [-6.87, 2.45, 24.04], [-5.16, 3.65, 24.02], [-5.16, 2.41, 25.7], [-5.17, 4.86, 25.78], [-6.88, 1.21, 25.78], [-6.75, 4.81, 27.76], [-6.86, 2.56, 27.36], [-5.17, 3.61, 27.36], [-0.0, 0.0, 6.6], [-3.44, 2.65, 7.12], [-1.72, 3.62, 6.96], [-1.72, 2.38, 8.69], [-1.72, 4.84, 8.56], [-3.44, 1.21, 8.58], [-3.44, 0.0, 10.31], [-17.18, 2.45, 10.35], [-1.72, 3.65, 10.34], [-1.72, 2.43, 12.04], [-1.72, 0.0, 12.04], [-0.0, 1.21, 12.04], [-3.44, 0.0, 13.76], [-3.44, 2.43, 13.76], [-1.72, 3.64, 13.76], [-1.72, 2.43, 15.48], [-1.72, 0.0, 15.48], [-3.44, 1.21, 15.48], [-0.0, 0.0, 17.19], [-3.44, 2.43, 17.19], [-1.72, 3.64, 17.19], [-1.72, 2.43, 18.91], [-1.72, 0.0, 18.91], [-3.44, 1.21, 18.91], [-3.44, 0.0, 20.63], [-0.0, 2.43, 20.63], [-1.72, 3.64, 20.63], [-1.72, 2.43, 22.35], [-1.72, 4.86, 22.35], [-0.0, 1.21, 22.35], [-3.39, 4.86, 24.12], [-3.44, 2.44, 24.04], [-1.72, 3.65, 24.01], [-1.76, 2.5, 25.69], [-1.63, 0.08, 25.92], [-3.45, 1.22, 25.78], [-3.5, 4.84, 27.64], [-3.48, 2.58, 27.36], [-1.82, 3.63, 27.35], [-13.75, 0.0, 6.6], [-17.18, 2.65, 7.12], [-15.46, 3.62, 6.96], [-15.46, 2.38, 8.69], [-15.46, 4.84, 8.56], [-17.18, 1.21, 8.58], [-0.0, 0.0, 10.31], [-13.74, 2.45, 10.35], [-15.46, 3.65, 10.34], [-15.46, 2.43, 12.04], [-15.46, 0.0, 12.04], [-13.75, 1.21, 12.04], [0.0, 0.0, 13.76], [0.0, 2.43, 13.76], [-15.46, 3.64, 13.76], [-15.46, 2.43, 15.48], [-15.46, 0.0, 15.48], [0.0, 1.21, 15.48], [-13.75, 0.0, 17.19], [0.0, 2.43, 17.19], [-15.46, 3.64, 17.19], [-15.46, 2.43, 18.91], [-15.46, 0.0, 18.91], [0.0, 1.21, 18.91], [0.0, 0.0, 20.63], [-13.75, 2.43, 20.63], [-15.46, 3.64, 20.63], [-15.46, 2.43, 22.35], [-15.46, 4.86, 22.35], [-13.75, 1.21, 22.35], [-0.0, 0.03, 24.09], [-0.02, 2.47, 24.03], [-15.46, 3.67, 24.07], [-15.51, 2.43, 25.69], [-15.48, 0.06, 25.89], [-17.17, 1.27, 25.74], [-0.96, 4.44, 28.92], [-0.16, 2.47, 27.42], [-15.46, 3.44, 27.39], [-10.11, 2.77, 51.0], [-8.66, 4.42, 50.19], [-10.12, 1.17, 49.26], [-7.97, 2.91, 47.02], [-10.8, 4.54, 46.15], [-7.97, 1.32, 45.27], [-10.11, 2.92, 43.18], [-8.65, 4.54, 42.29], [-10.12, 1.32, 41.42], [-7.96, 2.92, 39.32], [-10.8, 4.54, 38.44], [-7.97, 1.32, 37.56], [-10.11, 2.92, 35.47], [-8.64, 4.53, 34.52], [-10.14, 1.33, 33.74], [-8.03, 2.93, 31.5], [-10.53, 4.72, 30.83], [-7.97, 1.33, 29.65], [-14.4, 2.77, 51.0], [-12.96, 4.42, 50.19], [-14.41, 1.17, 49.26], [-12.27, 2.91, 47.02], [-15.1, 4.54, 46.15], [-12.27, 1.32, 45.27], [-14.41, 2.92, 43.18], [-12.95, 4.54, 42.29], [-14.41, 1.32, 41.42], [-12.26, 2.92, 39.32], [-15.1, 4.54, 38.44], [-12.27, 1.32, 37.56], [-14.41, 2.92, 35.47], [-12.96, 4.54, 34.5], [-14.44, 1.33, 33.71], [-12.22, 3.17, 31.4], [-15.58, 2.68, 30.6], [-11.68, 1.61, 29.63], [-1.52, 2.77, 51.0], [-0.07, 4.42, 50.19], [-1.53, 1.17, 49.26], [-16.56, 2.91, 47.02], [-2.21, 4.54, 46.15], [-16.56, 1.32, 45.27], [-1.52, 2.92, 43.18], [-0.06, 4.54, 42.29], [-1.53, 1.32, 41.42], [-16.56, 2.92, 39.32], [-2.21, 4.54, 38.44], [-16.56, 1.32, 37.56], [-1.52, 2.92, 35.47], [-0.05, 4.53, 34.53], [-1.48, 1.33, 33.71], [-0.56, 2.08, 29.9], [-2.65, 4.77, 30.85], [-15.37, 4.42, 28.96], [-5.81, 2.77, 51.0], [-4.36, 4.42, 50.19], [-5.82, 1.17, 49.26], [-3.68, 2.91, 47.02], [-6.51, 4.54, 46.15], [-3.68, 1.32, 45.27], [-5.82, 2.92, 43.18], [-4.36, 4.54, 42.29], [-5.82, 1.32, 41.42], [-3.67, 2.92, 39.32], [-6.51, 4.54, 38.44], [-3.68, 1.32, 37.56], [-5.82, 2.92, 35.47], [-4.3, 4.53, 34.57], [-5.84, 1.3, 33.76], [-4.02, 3.12, 31.72], [-6.56, 4.53, 30.69], [-4.14, 1.51, 29.87]], "relaxed_positions_A": [[-10.31, 0.0, 6.6], [-13.75, 2.65, 7.12], [-12.02, 3.62, 6.96], [-12.03, 2.38, 8.69], [-12.03, 4.84, 8.56], [-13.75, 1.21, 8.58], [-13.75, 0.0, 10.31], [-10.31, 2.45, 10.35], [-12.03, 3.65, 10.34], [-12.03, 2.43, 12.04], [-12.03, 0.0, 12.04], [-10.31, 1.21, 12.04], [-13.75, 0.0, 13.76], [-13.75, 2.43, 13.76], [-12.03, 3.64, 13.76], [-12.03, 2.43, 15.48], [-12.03, 0.0, 15.48], [-13.75, 1.21, 15.48], [-10.31, 0.0, 17.19], [-13.75, 2.43, 17.19], [-12.03, 3.64, 17.19], [-12.03, 2.43, 18.91], [-12.03, 0.0, 18.91], [-13.75, 1.21, 18.91], [-13.75, 0.0, 20.63], [-10.31, 2.43, 20.63], [-12.03, 3.64, 20.63], [-12.03, 2.43, 22.35], [-12.03, 4.86, 22.35], [-10.31, 1.21, 22.35], [-13.73, 0.02, 24.12], [-13.75, 2.47, 24.03], [-12.02, 3.65, 24.07], [-11.97, 2.42, 25.65], [-12.08, 0.04, 25.99], [-13.74, 1.23, 25.75], [-12.86, 4.39, 29.0], [-13.66, 2.56, 27.22], [-11.97, 3.55, 27.49], [-6.88, 0.0, 6.6], [-10.31, 2.65, 7.12], [-8.59, 3.62, 6.96], [-8.59, 2.38, 8.69], [-8.59, 4.84, 8.56], [-10.31, 1.21, 8.58], [-10.31, 0.0, 10.31], [-6.87, 2.45, 10.35], [-8.59, 3.65, 10.34], [-8.59, 2.43, 12.04], [-8.59, 0.0, 12.04], [-6.87, 1.21, 12.04], [-10.31, 0.0, 13.76], [-10.31, 2.43, 13.76], [-8.59, 3.64, 13.76], [-8.59, 2.43, 15.48], [-8.59, 0.0, 15.48], [-10.31, 1.21, 15.48], [-6.87, 0.0, 17.19], [-10.31, 2.43, 17.19], [-8.59, 3.64, 17.19], [-8.59, 2.43, 18.91], [-8.59, 0.0, 18.91], [-10.31, 1.21, 18.91], [-10.31, 0.0, 20.63], [-6.87, 2.43, 20.63], [-8.59, 3.64, 20.63], [-8.59, 2.43, 22.35], [-8.59, 4.86, 22.35], [-6.87, 1.21, 22.35], [-10.36, 0.03, 24.13], [-10.29, 2.47, 24.01], [-8.59, 3.65, 24.06], [-8.55, 2.4, 25.69], [-8.6, -0.0, 25.85], [-10.3, 1.21, 25.82], [-10.03, 4.77, 28.06], [-10.25, 2.58, 27.29], [-8.56, 3.61, 27.43], [-3.44, 0.0, 6.6], [-6.87, 2.65, 7.12], [-5.15, 3.62, 6.96], [-5.15, 2.38, 8.69], [-5.16, 4.84, 8.56], [-6.87, 1.21, 8.58], [-6.87, 0.0, 10.31], [-3.44, 2.45, 10.35], [-5.15, 3.65, 10.34], [-5.15, 2.43, 12.04], [-5.15, 0.0, 12.04], [-3.44, 1.21, 12.04], [-6.87, 0.0, 13.76], [-6.87, 2.43, 13.76], [-5.15, 3.64, 13.76], [-5.15, 2.43, 15.48], [-5.15, 0.0, 15.48], [-6.87, 1.21, 15.48], [-3.44, 0.0, 17.19], [-6.87, 2.43, 17.19], [-5.15, 3.64, 17.19], [-5.15, 2.43, 18.91], [-5.15, 0.0, 18.91], [-6.87, 1.21, 18.91], [-6.87, 0.0, 20.63], [-3.44, 2.43, 20.63], [-5.15, 3.64, 20.63], [-5.15, 2.43, 22.35], [-5.15, 4.86, 22.35], [-3.44, 1.21, 22.35], [-6.89, 0.01, 24.08], [-6.86, 2.44, 24.03], [-5.16, 3.64, 24.04], [-5.15, 2.38, 25.71], [-5.15, 4.84, 25.77], [-6.87, 1.2, 25.81], [-6.73, 4.84, 27.69], [-6.85, 2.58, 27.37], [-5.16, 3.61, 27.39], [-0.0, 0.0, 6.6], [-3.44, 2.65, 7.12], [-1.72, 3.62, 6.96], [-1.72, 2.38, 8.69], [-1.72, 4.84, 8.56], [-3.44, 1.21, 8.58], [-3.44, 0.0, 10.31], [-17.18, 2.45, 10.35], [-1.72, 3.65, 10.34], [-1.72, 2.43, 12.04], [-1.72, 0.0, 12.04], [0.0, 1.21, 12.04], [-3.44, 0.0, 13.76], [-3.44, 2.43, 13.76], [-1.72, 3.64, 13.76], [-1.72, 2.43, 15.48], [-1.72, 0.0, 15.48], [-3.44, 1.21, 15.48], [0.0, 0.0, 17.19], [-3.44, 2.43, 17.19], [-1.72, 3.64, 17.19], [-1.72, 2.43, 18.91], [-1.72, 0.0, 18.91], [-3.44, 1.21, 18.91], [-3.44, 0.0, 20.63], [0.0, 2.43, 20.63], [-1.72, 3.64, 20.63], [-1.72, 2.43, 22.35], [-1.72, 4.86, 22.35], [0.0, 1.21, 22.35], [-3.37, 4.87, 24.12], [-3.43, 2.45, 24.03], [-1.72, 3.65, 24.03], [-1.75, 2.46, 25.69], [-1.61, 0.05, 25.92], [-3.44, 1.21, 25.8], [-3.47, 4.82, 27.59], [-3.46, 2.56, 27.35], [-1.8, 3.61, 27.38], [-13.75, 0.0, 6.6], [-17.18, 2.65, 7.12], [-15.46, 3.62, 6.96], [-15.46, 2.38, 8.69], [-15.46, 4.84, 8.56], [-17.18, 1.21, 8.58], [-0.0, 0.0, 10.31], [-13.74, 2.45, 10.35], [-15.46, 3.65, 10.34], [-15.46, 2.43, 12.04], [-15.46, 0.0, 12.04], [-13.75, 1.21, 12.04], [0.0, 0.0, 13.76], [0.0, 2.43, 13.76], [-15.46, 3.64, 13.76], [-15.46, 2.43, 15.48], [-15.46, 0.0, 15.48], [0.0, 1.21, 15.48], [-13.75, 0.0, 17.19], [0.0, 2.43, 17.19], [-15.46, 3.64, 17.19], [-15.46, 2.43, 18.91], [-15.46, 0.0, 18.91], [0.0, 1.21, 18.91], [0.0, 0.0, 20.63], [-13.75, 2.43, 20.63], [-15.46, 3.64, 20.63], [-15.46, 2.43, 22.35], [-15.46, 4.86, 22.35], [-13.75, 1.21, 22.35], [0.0, 0.03, 24.09], [-0.01, 2.47, 24.03], [-15.46, 3.67, 24.09], [-15.52, 2.41, 25.7], [-15.48, 0.04, 25.9], [-17.16, 1.26, 25.76], [-0.96, 4.44, 28.92], [-0.15, 2.46, 27.42], [-15.46, 3.43, 27.4], [-10.2, 2.78, 50.99], [-8.75, 4.43, 50.18], [-10.2, 1.19, 49.25], [-8.06, 2.92, 47.02], [-10.89, 4.56, 46.14], [-8.06, 1.33, 45.27], [-10.2, 2.93, 43.17], [-8.74, 4.56, 42.29], [-10.2, 1.33, 41.41], [-8.05, 2.93, 39.32], [-10.89, 4.56, 38.43], [-8.06, 1.33, 37.55], [-10.2, 2.93, 35.46], [-8.72, 4.55, 34.53], [-10.23, 1.34, 33.71], [-8.04, 2.86, 31.48], [-10.55, 4.73, 30.85], [-8.0, 1.29, 29.61], [-14.49, 2.78, 50.99], [-13.04, 4.43, 50.18], [-14.5, 1.19, 49.25], [-12.35, 2.92, 47.02], [-15.18, 4.56, 46.14], [-12.35, 1.33, 45.27], [-14.49, 2.93, 43.17], [-13.04, 4.56, 42.29], [-14.5, 1.33, 41.41], [-12.35, 2.93, 39.32], [-15.18, 4.56, 38.43], [-12.35, 1.33, 37.55], [-14.49, 2.93, 35.46], [-13.02, 4.56, 34.55], [-14.49, 1.35, 33.69], [-12.26, 3.19, 31.4], [-15.55, 2.77, 30.67], [-11.67, 1.65, 29.61], [-1.6, 2.78, 50.99], [-0.15, 4.43, 50.18], [-1.61, 1.19, 49.25], [-16.65, 2.92, 47.02], [-2.3, 4.56, 46.14], [-16.65, 1.33, 45.27], [-1.61, 2.93, 43.17], [-0.15, 4.56, 42.29], [-1.61, 1.33, 41.41], [-16.64, 2.93, 39.32], [-2.3, 4.56, 38.43], [-16.65, 1.33, 37.55], [-1.61, 2.93, 35.46], [-0.13, 4.55, 34.53], [-1.59, 1.35, 33.7], [-0.52, 2.1, 29.99], [-2.66, 4.72, 30.87], [-15.37, 4.44, 28.94], [-5.9, 2.78, 50.99], [-4.45, 4.43, 50.18], [-5.91, 1.19, 49.25], [-3.76, 2.92, 47.02], [-6.59, 4.56, 46.14], [-3.76, 1.33, 45.27], [-5.9, 2.93, 43.17], [-4.44, 4.56, 42.29], [-5.91, 1.33, 41.41], [-3.76, 2.93, 39.32], [-6.59, 4.56, 38.43], [-3.76, 1.33, 37.55], [-5.9, 2.93, 35.46], [-4.38, 4.55, 34.59], [-5.92, 1.3, 33.74], [-4.05, 3.05, 31.69], [-6.59, 4.5, 30.73], [-4.14, 1.47, 29.84]], "largest_force_eV_per_A": 0.057}, "notes_on_the_results": {"warnings": ["The joined cell has rearranged, moving an atom of Li in LiZnN by 1.8 Å and an atom of Se in Se by 2.3 Å, and another search could end elsewhere.", "The crystals have begun to react or mix, and the values include that. These atoms have lost at least half of their shortest bonds to their own crystal, and are bonded to the other: 2 Li of LiZnN (from N to Se), 1 Se of Se (from Se to Li) and 1 Se of Se (from Se to N)."]}, "run_times": ["structure search with the learned potential PET-MAD and D3 (267 atoms): 830 s on 16 vCPUs (Intel Xeon).", "r²SCAN+rVV10 potentials and edges of a bulk crystal in our DFT code, 2 runs (3 atoms): 3 to 14 s each on 16 vCPUs (AMD EPYC, Intel Xeon).", "HSE06 band edges of a bulk crystal in our DFT code, 2 runs (3 atoms): 5 to 12 s each on 16 vCPUs (AMD EPYC).", "r²SCAN+rVV10 relaxation of a slab in our DFT code, 3 runs (72 to 267 atoms): 83 to 2,293 s each on 16 vCPUs (AMD EPYC).", "r²SCAN+rVV10 single point of a slab in our DFT code (267 atoms): 595 s on 60 vCPUs (Intel Xeon).", "r²SCAN+rVV10 single point of a slab in our DFT code, 2 runs (72 to 195 atoms): 93 to 224 s each on 16 vCPUs (AMD EPYC, Intel Xeon)."]}